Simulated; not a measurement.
{"material": "P-3m1 HfS₂(0001) on C2/m In₂Si₂O₇(010)", "family": "junctions of semiconductors and insulators", "design": {"substrate": "In2Si2O7", "film": "HfS2", "fit": 1}, "method": "One abrupt interface between two stoichiometric slabs in vacuum, at 0 K, with the film strained to the substrate. Indices are on the axes of each space group's standard setting. Each crystal was relaxed beforehand in r²SCAN+rVV10 in VASP. The learned potential PET-MAD ranked its faces and endings, and with D3 chose the arrangement, and but for magnetic metals and some other magnets set the film's thinning and inner displacements and each slab's far face, which DFT holds as they are. r²SCAN+rVV10 in our DFT code (PAW, 480 eV, dipole correction) relaxed up to 6 Å on each side of the interface, and the same atoms of each slab alone, for up to three pairs of endings. The values are those of the pair with the highest work of separation less the cost of its two cuts, which is the potential's less what the bare slabs gain in DFT. Band edges are those of the unstrained bulk crystals in HSE06, plus any spin–orbit shift from r²SCAN in VASP, lined up by the atoms' potentials in each slab's middle, and followed to the interface along any field there.", "check_against_measurements": {"summary": "The valence offsets were compared with published measurements on 103 pairs, whatever face was measured, and the conduction offsets on 40, many of them derived from measured gaps. They were 0.91 and 0.93 eV off (root mean square). Half of the valence offsets were within 0.38 eV, but 19 missed by over 1 eV, and the worst by 3.9 eV. Sorted afterwards, those with a face that is said to be made neutral by a partly filled plane, or with a warning of a field, did no better than predicting no change, and those with a gap of over 6 eV were about 1.2 eV off. The work and the dipole are unchecked. About a fifth of the library was added after this comparison: most of its magnets, ordered alloys and semimetals, every crystal of over 24 atoms, and those with Pr, Nd or a noble gas.", "properties": {"valence offset": {"bar": "missed, with a mean error in a change of 0.92 eV, against a bar of 0.35 and 1.76 for predicting no change", "least_change_taken_as_resolved": "0.95 eV"}, "conduction offset": {"bar": "missed, with a mean error in a change of 0.70 eV, against a bar of 0.35 and 1.42 for predicting no change", "least_change_taken_as_resolved": "0.95 eV"}}}, "warnings": ["Nothing tests how far the two crystals would react in time, or whether this interface could be grown. Other faces, endings or oxygen contents can give very different values."], "substrate": {"formula": "In2Si2O7", "space_group": "C2/m", "lattice_lengths_A": [6.643, 8.621, 4.704], "face": "(010)", "cells_in_the_ending": 1, "outer_planes_before_relaxing": "In, O₂ at 0.3 Å, Si₂O₃ at 1.7 Å", "on_the_relaxed_bare_face": "each element's outermost atom lies at a depth of 0.0 Å for O, 0.1 Å for In and 1.4 Å for Si", "hse06_gap_eV": 4.78, "r2scan_rvv10_gap_without_spin_orbit_coupling_eV": 3.6, "spin_orbit_coupling_included": true, "bare_ionisation_energy_eV": 7.86, "bare_electron_affinity_eV": 3.08}, "film": {"formula": "HfS2", "space_group": "P-3m1", "lattice_lengths_A": [3.63, 3.63, 5.885], "face": "(0001)", "cells_in_the_ending": 1, "outer_planes_before_relaxing": "S, Hf at 1.4 Å, S at 2.9 Å", "on_the_relaxed_bare_face": "each element's outermost atom lies at a depth of 0.0 Å for S and 1.4 Å for Hf", "note": "The lattice lengths are the unstrained crystal's, and the bare levels the strained film's.", "hse06_gap_eV": 1.85, "r2scan_rvv10_gap_without_spin_orbit_coupling_eV": 1.33, "spin_orbit_coupling_included": true, "bare_ionisation_energy_eV": 6.83, "bare_electron_affinity_eV": 4.99}, "fit": "8 cells of HfS₂(0001) on 3 of In₂Si₂O₇(010), with [11-20] along [101], in 91.4 Å² and 261 atoms; the film is strained by +3.9% and −3.6% in the plane and +0.4% along its normal", "values": {"valence_offset_eV": 0.28, "conduction_offset_eV": -2.65, "work_of_separation_J_per_m2": 0.48, "shortest_distance_across_A": 2.6, "interface_dipole_eV": -0.75, "alignment": "straddling (type I), with the lower conduction edge in HfS₂ and the higher valence edge in HfS₂"}, "standard_errors": {}, "definitions": {"valence_offset_eV": "The film's valence edge less the substrate's.", "conduction_offset_eV": "The film's conduction edge less the substrate's.", "work_of_separation_J_per_m2": "The energy to part the interface into two relaxed slabs, with the film still strained.", "shortest_distance_across_A": "The shortest distance between an atom of the substrate and one of the film.", "interface_dipole_eV": "How far joining raises the film's levels against the substrate's, from where a common vacuum level puts them."}, "search": ["the learned potential PET-MAD, with D3's dispersion, relaxed 32 placings, and has a work of separation of 0.56 J/m² for this one", "In₂Si₂O₇ ends, before relaxing and in one cell of its face, in In, O₂ at 0.3 Å, Si₂O₃ at 1.7 Å", "HfS₂ ends, before relaxing and in one cell of its face, in S, Hf at 1.4 Å, S at 2.9 Å"], "other_endings": [], "bonding": "shortest distance across 2.60 Å (S–In, the film's atom first); contacts within 1.17 times their covalent radii and 0.7 Å of both atoms' shortest: S–In 3.3 per nm² at 2.60–2.81 Å", "structure": {"cell_A": [[3.236, 6.479, 0.0], [-10.877, 6.479, 0.0], [0.0, 0.0, 57.6]], "symbols": "In O O Si Si O O O O O In In O O Si Si O O O O O In In O O Si Si O O O O O In In O O Si Si O O O O O In In O O Si Si O O O O O In In O O Si Si O O O O O In In O O Si Si O O O O O In In O O Si Si O O O O O In In O O Si Si O O O O O In In O O Si Si O O O O O In In O O Si Si O O O O O In In O O Si Si O O O O O In In O O Si Si O O O O O In In O O Si Si O O O O O In In O O Si Si O O O O O In S Hf S S Hf S S Hf S S Hf S S Hf S S Hf S S Hf S S Hf S S Hf S S Hf S S Hf S S Hf S S Hf S S Hf S S Hf S S Hf S S Hf S S Hf S S Hf S S Hf S S Hf S S Hf S S Hf S S Hf S S Hf S S Hf S S Hf S S Hf S S Hf S S Hf S S Hf S S Hf S", "substrate_atoms": 165, "positions_from_the_learned_potential_A": [[-6.91, 9.72, 7.28], [-5.46, 8.28, 7.17], [-6.89, 4.68, 7.17], [-7.73, 5.08, 8.52], [-4.62, 7.88, 8.52], [-3.82, 6.48, 8.28], [-5.73, 10.52, 8.8], [-3.38, 8.92, 8.8], [-6.81, 5.06, 9.88], [-5.54, 7.9, 9.88], [-6.91, 9.72, 10.37], [-1.47, 6.48, 11.29], [-6.24, 11.24, 11.65], [-2.87, 8.19, 11.64], [-3.81, 8.29, 12.97], [-5.3, 11.15, 12.97], [-4.55, 9.72, 12.97], [-5.0, 7.19, 12.97], [-7.34, 5.77, 12.97], [-2.89, 8.19, 14.32], [-6.22, 11.24, 14.32], [-1.47, 6.48, 14.63], [-6.91, 9.72, 15.62], [-5.49, 8.0, 15.94], [-6.86, 4.96, 15.94], [-7.78, 5.05, 17.28], [-4.57, 7.91, 17.28], [-3.82, 6.48, 17.28], [-5.74, 10.43, 17.28], [-3.37, 9.01, 17.28], [-6.86, 4.96, 18.63], [-5.49, 8.0, 18.63], [-6.91, 9.72, 18.94], [-1.47, 6.48, 19.93], [-6.22, 11.24, 20.25], [-2.89, 8.19, 20.25], [-3.81, 8.29, 21.59], [-5.3, 11.15, 21.59], [-4.55, 9.72, 21.59], [-5.0, 7.19, 21.59], [-7.34, 5.77, 21.59], [-2.87, 8.19, 22.91], [-6.25, 11.24, 22.92], [-1.46, 6.47, 23.28], [-5.44, 3.24, 24.2], [-5.52, 7.95, 24.62], [-6.84, 5.05, 24.65], [-7.75, 5.08, 26.02], [-4.6, 7.88, 25.98], [-8.56, 6.47, 26.24], [-5.74, 10.5, 25.79], [-3.37, 8.93, 25.78], [-6.9, 4.72, 27.36], [-5.45, 8.18, 27.33], [-2.2, 9.71, 27.33], [-0.74, 3.24, 7.28], [0.71, 1.8, 7.17], [-8.36, 11.16, 7.17], [1.68, 5.08, 8.52], [-9.32, 7.88, 8.52], [-8.52, 6.48, 8.28], [0.44, 4.04, 8.8], [-8.09, 8.92, 8.8], [-8.28, 11.54, 9.88], [0.63, 1.42, 9.88], [-0.74, 3.24, 10.37], [-6.17, 6.48, 11.29], [-0.07, 4.77, 11.65], [-7.58, 8.19, 11.64], [-8.51, 8.29, 12.97], [0.87, 4.67, 12.97], [1.62, 3.24, 12.97], [-9.71, 7.19, 12.97], [2.07, 5.77, 12.97], [-7.59, 8.19, 14.32], [-0.05, 4.76, 14.32], [-6.17, 6.48, 14.63], [-0.73, 3.24, 15.62], [0.68, 1.52, 15.94], [-8.33, 11.43, 15.94], [1.63, 5.05, 17.28], [-9.27, 7.91, 17.28], [-8.52, 6.48, 17.28], [0.43, 3.95, 17.28], [-8.08, 9.01, 17.28], [-8.33, 11.43, 18.63], [0.68, 1.52, 18.63], [-0.73, 3.24, 18.94], [-6.17, 6.48, 19.93], [-0.05, 4.76, 20.25], [-7.59, 8.19, 20.25], [-8.51, 8.29, 21.59], [0.87, 4.67, 21.59], [1.62, 3.24, 21.59], [-9.71, 7.19, 21.59], [2.07, 5.77, 21.59], [-7.58, 8.2, 22.92], [-0.06, 4.76, 22.92], [-6.18, 6.48, 23.28], [-6.92, 9.72, 24.22], [0.65, 1.45, 24.66], [-8.3, 11.5, 24.66], [1.69, 5.06, 26.04], [-9.33, 7.89, 26.05], [0.92, 6.48, 26.24], [0.43, 4.03, 25.83], [-8.08, 8.92, 25.83], [-8.32, 11.19, 27.38], [0.67, 1.75, 27.38], [-6.87, 9.71, 27.36], [-5.44, 3.24, 7.28], [-0.76, 8.28, 7.17], [-2.18, 4.68, 7.17], [-3.03, 5.08, 8.52], [0.09, 7.88, 8.52], [0.88, 6.48, 8.28], [-4.26, 4.04, 8.8], [-1.92, 2.44, 8.8], [-2.1, 5.06, 9.88], [-0.84, 7.9, 9.88], [-2.2, 9.72, 10.37], [-0.0, 0.0, 11.29], [-4.77, 4.77, 11.65], [-1.4, 1.71, 11.64], [-2.34, 1.81, 12.97], [-3.83, 4.67, 12.97], [-3.09, 3.24, 12.97], [-0.3, 7.19, 12.97], [-2.64, 5.77, 12.97], [-1.42, 1.72, 14.32], [-4.75, 4.76, 14.32], [0.0, 0.0, 14.63], [-2.2, 9.72, 15.62], [-0.78, 8.0, 15.94], [-2.15, 4.96, 15.94], [-3.08, 5.05, 17.28], [0.14, 7.91, 17.28], [0.88, 6.48, 17.28], [-4.27, 3.95, 17.28], [-1.9, 2.53, 17.28], [-2.15, 4.96, 18.63], [-0.78, 8.0, 18.63], [-2.2, 9.72, 18.94], [0.0, 0.0, 19.93], [-4.75, 4.76, 20.25], [-1.42, 1.72, 20.25], [-2.34, 1.81, 21.59], [-3.83, 4.67, 21.59], [-3.09, 3.24, 21.59], [-0.3, 7.19, 21.59], [-2.64, 5.77, 21.59], [-1.4, 1.72, 22.92], [-4.78, 4.76, 22.91], [3.23, 6.48, 23.29], [-0.72, 3.24, 24.22], [-0.8, 7.9, 24.66], [-2.12, 5.0, 24.62], [-3.03, 5.07, 25.99], [0.11, 7.87, 26.03], [-3.81, 6.48, 26.13], [-4.27, 4.02, 25.78], [-1.9, 2.45, 25.8], [-2.18, 4.77, 27.34], [-0.74, 8.22, 27.36], [-0.78, 3.24, 27.37], [0.08, 2.34, 50.43], [-1.66, 1.23, 49.0], [-10.75, 6.6, 47.56], [-0.0, 2.26, 44.54], [-1.74, 1.16, 43.11], [-10.82, 6.53, 41.67], [-0.0, 2.26, 38.64], [-1.74, 1.16, 37.2], [-10.82, 6.53, 35.77], [-0.1, 2.15, 32.81], [1.43, 7.47, 31.35], [-7.68, 12.89, 29.95], [-8.89, 5.58, 50.43], [-7.39, 10.95, 49.0], [-5.6, 9.84, 47.56], [-8.97, 5.5, 44.54], [-7.47, 10.87, 43.11], [-5.68, 9.77, 41.67], [-8.97, 5.5, 38.64], [-7.47, 10.87, 37.2], [-5.68, 9.77, 35.77], [-9.03, 5.42, 32.8], [-7.59, 10.81, 31.44], [-5.84, 9.76, 29.89], [1.7, 5.58, 50.43], [-0.04, 4.47, 49.0], [-9.13, 9.84, 47.56], [1.62, 5.5, 44.54], [-0.12, 4.39, 43.11], [-9.21, 9.77, 41.67], [1.62, 5.5, 38.64], [-0.12, 4.39, 37.2], [-9.21, 9.77, 35.77], [1.5, 5.41, 32.86], [-0.18, 4.28, 31.39], [1.59, 3.22, 29.96], [-7.27, 8.82, 50.43], [-9.01, 7.71, 49.0], [-7.22, 6.6, 47.56], [-7.35, 8.74, 44.54], [-9.09, 7.63, 43.11], [-7.29, 6.53, 41.67], [-7.35, 8.74, 38.64], [-9.09, 7.63, 37.2], [-7.29, 6.53, 35.77], [-7.39, 8.62, 32.76], [-9.18, 7.56, 31.35], [-7.42, 6.47, 29.86], [-5.36, 5.58, 50.43], [-7.1, 4.47, 49.0], [-5.31, 3.36, 47.56], [-5.44, 5.5, 44.54], [-7.18, 4.39, 43.11], [-5.38, 3.29, 41.67], [-5.44, 5.5, 38.64], [-7.18, 4.39, 37.2], [-5.38, 3.29, 35.77], [-5.52, 5.42, 32.7], [-7.3, 4.39, 31.31], [-2.25, 9.67, 29.9], [-3.45, 2.34, 50.43], [-1.95, 7.71, 49.0], [-0.16, 6.6, 47.56], [-3.53, 2.26, 44.54], [-2.03, 7.63, 43.11], [-0.24, 6.53, 41.67], [-3.53, 2.26, 38.64], [-2.03, 7.63, 37.2], [-0.24, 6.53, 35.77], [-3.64, 2.18, 32.7], [-2.09, 7.47, 31.28], [-0.3, 6.37, 29.9], [-3.74, 8.82, 50.43], [-5.48, 7.71, 49.0], [-3.69, 6.6, 47.56], [-3.82, 8.74, 44.54], [-5.56, 7.63, 43.11], [-3.77, 6.53, 41.67], [-3.82, 8.74, 38.64], [-5.56, 7.63, 37.2], [-3.77, 6.53, 35.77], [-3.91, 8.67, 32.66], [-5.64, 7.54, 31.23], [-3.84, 6.41, 29.83], [-1.83, 5.58, 50.43], [-3.57, 4.47, 49.0], [-1.78, 3.36, 47.56], [-1.91, 5.5, 44.54], [-3.65, 4.39, 43.11], [-1.86, 3.29, 41.67], [-1.91, 5.5, 38.64], [-3.65, 4.39, 37.2], [-1.86, 3.29, 35.77], [-2.02, 5.4, 32.77], [-3.72, 4.33, 31.29], [-1.89, 3.13, 29.9]], "relaxed_positions_A": [[-6.91, 9.72, 7.28], [-5.46, 8.28, 7.17], [-6.89, 4.68, 7.17], [-7.73, 5.08, 8.52], [-4.62, 7.88, 8.52], [-3.82, 6.48, 8.28], [-5.73, 10.52, 8.8], [-3.38, 8.92, 8.8], [-6.81, 5.06, 9.88], [-5.54, 7.9, 9.88], [-6.91, 9.72, 10.37], [-1.47, 6.48, 11.29], [-6.24, 11.24, 11.65], [-2.87, 8.19, 11.64], [-3.81, 8.29, 12.97], [-5.3, 11.15, 12.97], [-4.55, 9.72, 12.97], [-5.0, 7.19, 12.97], [-7.34, 5.77, 12.97], [-2.89, 8.19, 14.32], [-6.22, 11.24, 14.32], [-1.47, 6.48, 14.63], [-6.91, 9.72, 15.62], [-5.49, 8.0, 15.94], [-6.86, 4.96, 15.94], [-7.78, 5.05, 17.28], [-4.57, 7.91, 17.28], [-3.82, 6.48, 17.28], [-5.74, 10.43, 17.28], [-3.37, 9.01, 17.28], [-6.86, 4.96, 18.63], [-5.49, 8.0, 18.63], [-6.91, 9.72, 18.94], [-1.47, 6.48, 19.93], [-6.22, 11.24, 20.25], [-2.89, 8.19, 20.25], [-3.81, 8.29, 21.59], [-5.3, 11.15, 21.59], [-4.55, 9.72, 21.59], [-5.0, 7.19, 21.59], [-7.34, 5.77, 21.59], [-2.87, 8.19, 22.92], [-6.24, 11.24, 22.92], [-1.46, 6.47, 23.27], [-5.44, 3.24, 24.19], [-5.52, 7.94, 24.63], [-6.83, 5.06, 24.66], [-7.75, 5.08, 26.02], [-4.6, 7.88, 25.99], [-8.55, 6.48, 26.26], [-5.74, 10.51, 25.78], [-3.37, 8.93, 25.78], [-6.9, 4.71, 27.37], [-5.45, 8.2, 27.35], [-2.2, 9.72, 27.31], [-0.74, 3.24, 7.28], [0.71, 1.8, 7.17], [-8.36, 11.16, 7.17], [1.68, 5.08, 8.52], [-9.32, 7.88, 8.52], [-8.52, 6.48, 8.28], [0.44, 4.04, 8.8], [-8.09, 8.92, 8.8], [-8.28, 11.54, 9.88], [0.63, 1.42, 9.88], [-0.74, 3.24, 10.37], [-6.17, 6.48, 11.29], [-0.07, 4.77, 11.65], [-7.58, 8.19, 11.64], [-8.51, 8.29, 12.97], [0.87, 4.67, 12.97], [1.62, 3.24, 12.97], [-9.71, 7.19, 12.97], [2.07, 5.77, 12.97], [-7.59, 8.19, 14.32], [-0.05, 4.76, 14.32], [-6.17, 6.48, 14.63], [-0.73, 3.24, 15.62], [0.68, 1.52, 15.94], [-8.33, 11.43, 15.94], [1.63, 5.05, 17.28], [-9.27, 7.91, 17.28], [-8.52, 6.48, 17.28], [0.43, 3.95, 17.28], [-8.08, 9.01, 17.28], [-8.33, 11.43, 18.63], [0.68, 1.52, 18.63], [-0.73, 3.24, 18.94], [-6.17, 6.48, 19.93], [-0.05, 4.76, 20.25], [-7.59, 8.19, 20.25], [-8.51, 8.29, 21.59], [0.87, 4.67, 21.59], [1.62, 3.24, 21.59], [-9.71, 7.19, 21.59], [2.07, 5.77, 21.59], [-7.59, 8.19, 22.93], [-0.06, 4.76, 22.93], [-6.18, 6.48, 23.27], [-6.92, 9.72, 24.2], [0.65, 1.44, 24.67], [-8.3, 11.51, 24.66], [1.68, 5.06, 26.04], [-9.33, 7.89, 26.04], [0.91, 6.48, 26.25], [0.43, 4.03, 25.82], [-8.08, 8.92, 25.82], [-8.33, 11.19, 27.39], [0.68, 1.76, 27.39], [-6.87, 9.72, 27.33], [-5.44, 3.24, 7.28], [-0.76, 8.28, 7.17], [-2.18, 4.68, 7.17], [-3.03, 5.08, 8.52], [0.09, 7.88, 8.52], [0.88, 6.48, 8.28], [-4.26, 4.04, 8.8], [-1.92, 2.44, 8.8], [-2.1, 5.06, 9.88], [-0.84, 7.9, 9.88], [-2.2, 9.72, 10.37], [-0.0, 0.0, 11.29], [-4.77, 4.77, 11.65], [-1.4, 1.71, 11.64], [-2.34, 1.81, 12.97], [-3.83, 4.67, 12.97], [-3.09, 3.24, 12.97], [-0.3, 7.19, 12.97], [-2.64, 5.77, 12.97], [-1.42, 1.72, 14.32], [-4.75, 4.76, 14.32], [0.0, 0.0, 14.63], [-2.2, 9.72, 15.62], [-0.78, 8.0, 15.94], [-2.15, 4.96, 15.94], [-3.08, 5.05, 17.28], [0.14, 7.91, 17.28], [0.88, 6.48, 17.28], [-4.27, 3.95, 17.28], [-1.9, 2.53, 17.28], [-2.15, 4.96, 18.63], [-0.78, 8.0, 18.63], [-2.2, 9.72, 18.94], [0.0, 0.0, 19.93], [-4.75, 4.76, 20.25], [-1.42, 1.72, 20.25], [-2.34, 1.81, 21.59], [-3.83, 4.67, 21.59], [-3.09, 3.24, 21.59], [-0.3, 7.19, 21.59], [-2.64, 5.77, 21.59], [-1.4, 1.71, 22.92], [-4.77, 4.77, 22.92], [3.24, 6.48, 23.28], [-0.72, 3.24, 24.21], [-0.81, 7.9, 24.66], [-2.12, 5.01, 24.63], [-3.03, 5.07, 25.99], [0.1, 7.87, 26.02], [-3.82, 6.48, 26.16], [-4.27, 4.02, 25.78], [-1.9, 2.45, 25.79], [-2.19, 4.75, 27.35], [-0.74, 8.23, 27.37], [-0.77, 3.24, 27.34], [0.09, 2.35, 50.44], [-1.65, 1.24, 49.0], [-10.74, 6.62, 47.57], [0.01, 2.27, 44.55], [-1.73, 1.17, 43.12], [-10.81, 6.54, 41.68], [0.01, 2.27, 38.65], [-1.73, 1.17, 37.21], [-10.81, 6.54, 35.78], [-0.09, 2.15, 32.82], [1.43, 7.49, 31.37], [-7.68, 12.9, 29.95], [-8.88, 5.59, 50.44], [-7.38, 10.96, 49.0], [-5.59, 9.86, 47.57], [-8.96, 5.51, 44.55], [-7.46, 10.89, 43.12], [-5.67, 9.78, 41.68], [-8.96, 5.51, 38.65], [-7.46, 10.89, 37.21], [-5.67, 9.78, 35.78], [-9.03, 5.43, 32.81], [-7.59, 10.82, 31.44], [-5.82, 9.76, 29.89], [1.71, 5.59, 50.44], [-0.03, 4.48, 49.0], [-9.12, 9.86, 47.57], [1.63, 5.51, 44.55], [-0.11, 4.41, 43.12], [-9.2, 9.78, 41.68], [1.63, 5.51, 38.65], [-0.11, 4.41, 37.21], [-9.2, 9.78, 35.78], [1.51, 5.41, 32.87], [-0.19, 4.28, 31.4], [1.59, 3.23, 29.96], [-7.26, 8.83, 50.44], [-9.0, 7.72, 49.0], [-7.21, 6.62, 47.57], [-7.34, 8.75, 44.55], [-9.08, 7.65, 43.12], [-7.29, 6.54, 41.68], [-7.34, 8.75, 38.65], [-9.08, 7.65, 37.21], [-7.29, 6.54, 35.78], [-7.4, 8.63, 32.77], [-9.17, 7.56, 31.34], [-7.41, 6.47, 29.86], [-5.35, 5.59, 50.44], [-7.09, 4.48, 49.0], [-5.3, 3.38, 47.57], [-5.43, 5.51, 44.55], [-7.17, 4.41, 43.12], [-5.38, 3.3, 41.68], [-5.43, 5.51, 38.65], [-7.17, 4.41, 37.21], [-5.38, 3.3, 35.78], [-5.52, 5.43, 32.71], [-7.3, 4.38, 31.32], [-2.25, 9.67, 29.91], [-3.44, 2.35, 50.44], [-1.94, 7.72, 49.0], [-0.15, 6.62, 47.57], [-3.52, 2.27, 44.55], [-2.02, 7.65, 43.12], [-0.23, 6.54, 41.68], [-3.52, 2.27, 38.65], [-2.02, 7.65, 37.21], [-0.23, 6.54, 35.78], [-3.63, 2.19, 32.74], [-2.09, 7.48, 31.31], [-0.3, 6.39, 29.92], [-3.73, 8.83, 50.44], [-5.47, 7.72, 49.0], [-3.68, 6.62, 47.57], [-3.81, 8.75, 44.55], [-5.55, 7.65, 43.12], [-3.76, 6.54, 41.68], [-3.81, 8.75, 38.65], [-5.55, 7.65, 37.21], [-3.76, 6.54, 35.78], [-3.92, 8.68, 32.68], [-5.64, 7.55, 31.23], [-3.83, 6.42, 29.85], [-1.82, 5.59, 50.44], [-3.56, 4.48, 49.0], [-1.77, 3.38, 47.57], [-1.9, 5.51, 44.55], [-3.64, 4.41, 43.12], [-1.85, 3.3, 41.68], [-1.9, 5.51, 38.65], [-3.64, 4.41, 37.21], [-1.85, 3.3, 35.78], [-2.02, 5.4, 32.78], [-3.73, 4.33, 31.31], [-1.9, 3.14, 29.91]], "largest_force_eV_per_A": 0.055}, "run_times": ["structure search with the learned potential PET-MAD and D3 (261 atoms): 561 s on 16 vCPUs (Intel Xeon).", "r²SCAN+rVV10 potentials and edges of a bulk crystal in our DFT code, 2 runs (3 to 11 atoms): 5 to 7 s each on 16 vCPUs (AMD EPYC).", "HSE06 band edges of a bulk crystal in our DFT code, 2 runs (3 to 11 atoms): 8 s each on 16 vCPUs (AMD EPYC).", "r²SCAN+rVV10 relaxation of a slab in our DFT code, 3 runs (96 to 261 atoms): 80 to 711 s each on 16 vCPUs (AMD EPYC).", "r²SCAN+rVV10 single point of a slab in our DFT code, 3 runs (96 to 261 atoms): 86 to 539 s each on 16 vCPUs (AMD EPYC)."]}